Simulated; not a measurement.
{"formula": "Li3Pt2Si", "space_group": "I4_1/amd", "property": "orbital make-up of the electronic states", "method": {"name": "r²SCAN, with Löwdin's projections of the states", "program": "our DFT code", "known_error": "In our tests on 61 crystals, our DFT code and VASP agreed within 0.05 eV on a centre and 1 point on a share nine times in ten, but another choice of orbitals often changes a share by 10 to 60% of itself, and typically moves a centre by 0.1 eV, or by 0.3 for an early metal's d and 0.7 for a metal's p."}, "notes": ["Our DFT code projects the states on free atoms' orbitals, made orthogonal by Löwdin's method, and our own script averages over energy, so counts and shares are approximate.", "A shell's centre is the mean energy of the middle 80% of its filled states, over all its element's atoms, and its marks are the means around their 10% and 90% points. Its count includes its share of the bonds, so a formally empty shell has one too.", "Energies are from the Fermi level, and states are counted down to −12 eV, or −17 for Si 3p. A shell may have gaps between its marks, so its centre is a mean and needn't be a level. Weight in a distant band can pull a mark far out, and the centre too.", "Densities of states are of both spins, and are converged to about 5%, except beside narrow peaks and in dips. Those at the Fermi level are averaged over about 0.1 eV, so beside a steep edge they take in its tail.", "These states are calculated without spin–orbit coupling, which would split Pt 5d."], "caution": "Some of these results are doubtful; see the notes after them.", "structure": {"origin_choice": 2, "cell": {"a": 4.039, "c": 19.125}, "sites": [["Li", "4a", 0, 0.75, 0.125], ["Li", "8e", 0, 0.25, 0.0417], ["Pt", "8e", 0, 0.25, 0.1991], ["Si", "4b", 0, 0.25, 0.375]], "relaxed_in": "r²SCAN", "starting_structure": "a guess, made by putting other elements into another crystal's structure, and relaxing or resizing it with learned potentials"}, "values": {"filled_shells": {"Pt 5d": {"electrons_per_atom": 9.2, "centre_eV": -3.56, "lower_mark_eV": -5.3, "upper_mark_eV": -2.2}, "Si 3p": {"electrons_per_atom": 3.2, "centre_eV": -3.95, "lower_mark_eV": -6.2, "upper_mark_eV": -0.8}}, "states_at_the_fermi_level_per_eV_per_atom": 0.25, "mean_states_per_eV_per_atom_in_ranges_from_the_fermi_level": {"−1.5 to 0 eV": 0.23, "−0.3 to 0 eV": 0.24, "0 to 0.3 eV": 0.28, "0 to 1.5 eV": 0.25}, "shares_at_the_fermi_level_percent": {"Si 3p": 28, "Pt 5d": 25, "the rest": 47}, "states_at_the_fermi_level_per_eV_per_atom_of_its_element": {"Pt 5d": 0.19, "Si 3p": 0.43}}, "ground_state": {"method": "r²SCAN", "program": "our DFT code", "energy_above_hull_meV_per_atom": 1, "magnetic_order": "none"}, "notes_on_the_results": {"notes": ["Within 1.5 eV of the Fermi level the density of states, per eV and atom and averaged over about 0.1 eV, is highest (0.30) at +0.70 eV. Within 1.5 eV of the Fermi level it is lowest (0.19) at −0.60 eV.", "The rest of the states lies in shells that aren't named, such as most elements' outer s, or in no orbital, as between the atoms. At the Fermi level it is so large that the named shells are a poor description. Most metals' empty p shells aren't projected on, so their neighbours' counts and shares take in part of that weight.", "The remaining notes are on the crystal's structure and ground state.", "Learned potentials relaxed some other structures of this formula and put them higher, and DFT didn't calculate them, so one may still be lower."]}, "run_times": {"this_property": ["Our DFT code, r²SCAN single point with density of states (12 atoms, 9×9×9 k-mesh, 17×17×17 k-mesh for the density of states): 36 s on 16 vCPUs (Intel Xeon)."]}}